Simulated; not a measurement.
{"series": "Thermal ALD on HfN(100) with (CH3)3CNH2", "what_changes": "the metal's precursor", "about": "These values are gathered from the members' own records, and the series may have further members that aren't given here. A pair of members is compared in the methods that have both. The methods disagree on it if two put it in opposite orders, each by more than any stated margin, and it's otherwise too close to tell if one is within that margin. Signs are counted likewise. A percentage is null where the mean size is within the margin. Agreement between methods doesn't show that they're right.", "quantities": [{"quantity": "the lowest temperature at which the precursor by itself goes on depositing its metal, or a carbide, nitride, oxide or phosphide of it, in K", "methods_and_checks": ["Our own mean-field simulations of thermal ALD on one face of the film, every 25 °C from 50 to 650 °C, with rate constants from plane-wave DFT: rev-vdW-DF2's structures and vibrations, and each functional's single points. Doses are 10 Pa of the precursor for 2 s and 100 Pa of each co-reactant for 10 s. optB88-vdW is close kin to rev-vdW-DF2, and RPBE has no dispersion, which can give a molecule a false barrier to landing. The model has only the film's own surface and buries free carbon only where a quantity says so, so it can miss the decomposition that ends a real window. It assumes that by-products never return, so that an uphill cycle can run, that a dose of Si or B limits itself, and that just one layer of a compound film can react in a cycle, and mixes freely. It also assumes that H and a co-reactant's own species don't crowd the precursor's, though in DFT's layers they do. Many windows rest on that, so a note gives rev-vdW-DF2's value with shared crowding where it differs. Each cycle has its own list of steps, whose choice can change a carbon-bearing precursor's growth hundreds of times, and decide whether there is any. A full layer can jam, since a step's products need their whole size in it, which can give a false lack of growth. Growth can be very sensitive to those sizes: making one residue 7% smaller cut one cycle's a hundredfold, and giving fragments that differ only in H their own sizes, in place of one, moved some onsets by over 200 K, in several functionals alike. Growth counts as the film's where it's near its composition, the precursor doesn't go on depositing with its residues, and no one foreign solid stays favoured, with over one atom a nm² of its foreign elements on the face, through all the doses (in unlimited growth, the precursor's) of the last cycle, or of most of the last ones where they swing. One usually is after some dose, so a real film may be impure. Growth doesn't count as self-limited where a longer dose of the precursor, or of a co-reactant with Al or Zn, was found to raise the deposit steeply, to several layers. All four functionals put every checked deposition from a halide, a carbonyl or RuO4 too far uphill, by about half of its enthalpy's mean size, so a lack of growth, or etching, may be false even where they agree. This model missed our pass mark against published processes (70% of each outcome right, and temperatures within 50 K, better than guessing their median and 75% in order). So did an earlier version, whose cases guided its changes. It ran at its own doses, on flat faces, and is fitted to no case, but wasn't built blind to any. Growth counted, self-limited or not, at any temperature that the paper tried, unless one foreign solid stayed favoured. The figures are rev-vdW-DF2's. Its new cases are too few for a pass. Of 6 processes that grew the metal, it grew it in 3, but all of those are just old cases with one more dose. In 6 that grew an oxide or a nitride, it grew no metal, but nothing else either. For 7 precursors, its temperatures of decomposition were a mean 219 K from the published ones (42% of the absolute temperature; +162 K with its sign), or 120 K (23%; +40 K) if their carbon can become graphite, against 85 K for guessing their median. Many of the published ones are only upper bounds, and one is disputed. On the old cases, which are no test of the changes, it grew the metal in 19 of the 24 that did (RPBE in 4, and rev-vdW-DF2 in 2 if every adsorbate crowds every other), and wrongly in 3 of the 11 that didn't. It was off by 78 K (16%; +58 K) in 18 lowest reported temperatures of growth, against 47 K for guessing, and by 267 K (50%; +255 K) in 8 of decomposition, or 126 K (24%; +37 K) with graphite, against 86 K. Temperatures outside 50 to 650 °C count as those ends, and without graphite 9 of the 15 precursors didn't decompose below 650 °C. Most of the processes that grew the metal burn the ligands of Ru, Rh or Ir, and none confirms the model's growth from a chloride, or of a silicide or an aluminide. The model also missed our pass mark on published processes for Co, Cu, Ni, Pt, W and four nitrides, with no silicide or aluminide among them. They were listed beforehand, but the model was then changed after runs on closely related cycles, and a few weren't calculated. In rev-vdW-DF2 it grew the metal in 13 of 15 that did (7 if every adsorbate crowds every other, and 4 in RPBE), though two of those were only a Cu precursor's own decomposition. The count stayed at 13 until more of nitrogen's steps were added, which made it 14, but that came after these results had been seen, so the gain is no test. It grew the metal in just 2 of 12 more that had been set aside as poorer tests. It grew a conducting nitride in 2 of 10 that did, and only from 450 °C. Of 28 that gave an oxide, another nitride or nothing, it wrongly grew the conductor in 11 (4 with that crowding), and nothing in 14. With O₂ or O₃ as the only co-reactant, all 12 processes of Co, Cu, Ni and W really gave oxides, but it gave the metal in 7. It was off by a mean 122 K (23% of the absolute temperature; +89 K with its sign) in 11 lowest reported temperatures of growth, most of all on the nitrides, against 79 K for guessing their median. In 11 temperatures of decomposition, many only bounds and none on Cu or Ni, it was off by 264 K (51%; +264 K), or 135 K (26%; +84 K) with graphite, against 66 K. Those figures count as 650 °C the 2 that didn't grow below that, and the 7 that didn't decompose (1 with graphite)."], "members": [{"member": "Hf(CH3)2Cp2", "note": "No temperature can be given in r²SCAN+rVV10 and RPBE. With shared crowding, 848 K. On a nitride the model has only some of the states through which a real cycle may run, and the metal has to lose its halogens and organic ligands before it joins the film. That can decide the outcome, so a lack of growth may be false. Any metal from the precursor by itself grows at this compound face's rates, though it would soon cover the face, so such growth may be false. The precursor's carbon has no sink in the model's main runs, so any that stays shuts the face, and limits the growth by assumption. A lack of deposition by the precursor alone, or a window's upper end, is therefore no sign that it's stable. In the other limit, if its carbon can also become graphite with no barrier, which may be too easy, the precursor alone first goes on depositing at 550 °C in rev-vdW-DF2. Only bare C atoms and chains become graphite, so any other fragments can jam the face, and delay that by over 100 K.", "rev-vdW-DF2": 873.0, "optB88-vdW": 898.0}, {"member": "Hf(CH3O)(MeCp)2(CH3)", "note": "No temperature can be given in RPBE. With shared crowding, 623 K. On a nitride the model has only some of the states through which a real cycle may run, and the metal has to lose its halogens and organic ligands before it joins the film. That can decide the outcome, so a lack of growth may be false. Any metal from the precursor by itself grows at this compound face's rates, though it would soon cover the face, so such growth may be false. As the precursor lands, a ligand already lets go of much of its hold on the metal, so its binding includes that, and its first barriers aren't those of the whole molecule. Whether a search finds such a form is partly chance, and can make similar precursors' binding differ by over 2 eV. The precursor's carbon has no sink in the model's main runs, so any that stays shuts the face, and limits the growth by assumption. A lack of deposition by the precursor alone, or a window's upper end, is therefore no sign that it's stable. In the other limit, if its carbon can also become graphite with no barrier, which may be too easy, the precursor alone first goes on depositing at 325 °C in rev-vdW-DF2. Only bare C atoms and chains become graphite, so any other fragments can jam the face, and delay that by over 100 K.", "rev-vdW-DF2": 598.0, "r²SCAN+rVV10": 648.0, "optB88-vdW": 598.0}, {"member": "Hf(N(CH3)2)3Cp", "note": "No temperature can be given in RPBE. With shared crowding, 773 K. On a nitride the model has only some of the states through which a real cycle may run, and the metal has to lose its halogens and organic ligands before it joins the film. That can decide the outcome, so a lack of growth may be false. What the precursor deposits by itself may be the film, or a solid that would soon cover the face, though it grows at this face's rates. The precursor's carbon has no sink in the model's main runs, so any that stays shuts the face, and limits the growth by assumption. A lack of deposition by the precursor alone, or a window's upper end, is therefore no sign that it's stable. In the other limit, if its carbon can also become graphite with no barrier, which may be too easy, the precursor alone first goes on depositing at 500 °C in rev-vdW-DF2. Only bare C atoms and chains become graphite, so any other fragments can jam the face, and delay that by over 100 K.", "rev-vdW-DF2": 823.0, "r²SCAN+rVV10": 848.0, "optB88-vdW": 798.0}, {"member": "Hf(N(CH3)2)4", "note": "No temperature can be given in RPBE. On a nitride the model has only some of the states through which a real cycle may run, and the metal has to lose its halogens and organic ligands before it joins the film. That can decide the outcome, so a lack of growth may be false. What the precursor deposits by itself may be the film, or a solid that would soon cover the face, though it grows at this face's rates. The precursor's carbon has no sink in the model's main runs, so any that stays shuts the face, and limits the growth by assumption. A lack of deposition by the precursor alone, or a window's upper end, is therefore no sign that it's stable. In the other limit, if its carbon can also become graphite with no barrier, which may be too easy, the precursor alone first goes on depositing at 350 °C in rev-vdW-DF2. Only bare C atoms and chains become graphite, so any other fragments can jam the face, and delay that by over 100 K.", "rev-vdW-DF2": 623.0, "r²SCAN+rVV10": 648.0, "optB88-vdW": 598.0}, {"member": "HfBr4", "note": "None up to 923 K in rev-vdW-DF2, r²SCAN+rVV10, optB88-vdW and RPBE. On a nitride the model has only some of the states through which a real cycle may run, and the metal has to lose its halogens and organic ligands before it joins the film. That can decide the outcome, so a lack of growth may be false."}, {"member": "HfCl4", "note": "None up to 923 K in rev-vdW-DF2, r²SCAN+rVV10, optB88-vdW and RPBE. On a nitride the model has only some of the states through which a real cycle may run, and the metal has to lose its halogens and organic ligands before it joins the film. That can decide the outcome, so a lack of growth may be false."}, {"member": "HfCp2Cl2", "note": "No temperature can be given in r²SCAN+rVV10 and RPBE. With shared crowding, 848 K. On a nitride the model has only some of the states through which a real cycle may run, and the metal has to lose its halogens and organic ligands before it joins the film. That can decide the outcome, so a lack of growth may be false. Any metal from the precursor by itself grows at this compound face's rates, though it would soon cover the face, so such growth may be false. The precursor's carbon has no sink in the model's main runs, so any that stays shuts the face, and limits the growth by assumption. A lack of deposition by the precursor alone, or a window's upper end, is therefore no sign that it's stable. In the other limit, if its carbon can also become graphite with no barrier, which may be too easy, the precursor alone first goes on depositing at 525 °C in rev-vdW-DF2. Only bare C atoms and chains become graphite, so any other fragments can jam the face, and delay that by over 100 K.", "rev-vdW-DF2": 873.0, "optB88-vdW": 923.0}, {"member": "HfCpCl3", "note": "On a nitride the model has only some of the states through which a real cycle may run, and the metal has to lose its halogens and organic ligands before it joins the film. That can decide the outcome, so a lack of growth may be false. Any metal from the precursor by itself grows at this compound face's rates, though it would soon cover the face, so such growth may be false. The precursor's carbon has no sink in the model's main runs, so any that stays shuts the face, and limits the growth by assumption. A lack of deposition by the precursor alone, or a window's upper end, is therefore no sign that it's stable. In the other limit, if its carbon can also become graphite with no barrier, which may be too easy, the precursor alone first goes on depositing at 575 °C in rev-vdW-DF2. Only bare C atoms and chains become graphite, so any other fragments can jam the face, and delay that by over 100 K.", "rev-vdW-DF2": 873.0, "r²SCAN+rVV10": 923.0, "optB88-vdW": 848.0, "RPBE": 848.0}, {"member": "HfF4", "note": "None up to 923 K in rev-vdW-DF2, r²SCAN+rVV10, optB88-vdW and RPBE. On a nitride the model has only some of the states through which a real cycle may run, and the metal has to lose its halogens and organic ligands before it joins the film. That can decide the outcome, so a lack of growth may be false. In rev-vdW-DF2 HfF4's dose is over 10,000 times its vapour pressure at 50 to 225 °C, so it would probably just condense there. The model doesn't let it, so any growth there may be false."}, {"member": "HfI4", "note": "None up to 923 K in rev-vdW-DF2, r²SCAN+rVV10, optB88-vdW and RPBE. On a nitride the model has only some of the states through which a real cycle may run, and the metal has to lose its halogens and organic ligands before it joins the film. That can decide the outcome, so a lack of growth may be false."}], "agreement": {"margin": 25.0, "all methods but RPBE": {"on_each_member's_sign": {"agree": 6, "disagree": 0}, "on_each_pair's_order": {"agree": 11, "disagree": 0, "too_close_to_tell": 4}}, "all methods": {"on_each_member's_sign": {"agree": 6, "disagree": 0}, "on_each_pair's_order": {"agree": 11, "disagree": 0, "too_close_to_tell": 4}}, "optB88-vdW against rev-vdW-DF2": {"on_each_member's_sign": {"agree": 6, "disagree": 0}, "on_each_pair's_order": {"agree": 11, "disagree": 0, "too_close_to_tell": 4}, "mean_difference": 0.0, "mean_absolute_difference_as_percent_of_the_mean_size": 3.2, "mean_absolute_difference_in_changes_between_members_as_percent_of_their_mean_size": 25.3}, "r²SCAN+rVV10 against rev-vdW-DF2": {"on_each_member's_sign": {"agree": 4, "disagree": 0}, "on_each_pair's_order": {"agree": 5, "disagree": 0, "too_close_to_tell": 1}, "mean_difference": 37.5, "mean_absolute_difference_as_percent_of_the_mean_size": 5.1, "mean_absolute_difference_in_changes_between_members_as_percent_of_their_mean_size": 9.8}}}, {"quantity": "the lowest temperature at which one dose of the precursor by itself leaves a C atom a nm² in broken ligands, in K", "methods_and_checks": ["Our own mean-field simulations of thermal ALD on one face of the film, every 25 °C from 50 to 650 °C, with rate constants from plane-wave DFT: rev-vdW-DF2's structures and vibrations, and each functional's single points. Doses are 10 Pa of the precursor for 2 s and 100 Pa of each co-reactant for 10 s. optB88-vdW is close kin to rev-vdW-DF2, and RPBE has no dispersion, which can give a molecule a false barrier to landing. The model has only the film's own surface and buries free carbon only where a quantity says so, so it can miss the decomposition that ends a real window. It assumes that by-products never return, so that an uphill cycle can run, that a dose of Si or B limits itself, and that just one layer of a compound film can react in a cycle, and mixes freely. It also assumes that H and a co-reactant's own species don't crowd the precursor's, though in DFT's layers they do. Many windows rest on that, so a note gives rev-vdW-DF2's value with shared crowding where it differs. Each cycle has its own list of steps, whose choice can change a carbon-bearing precursor's growth hundreds of times, and decide whether there is any. A full layer can jam, since a step's products need their whole size in it, which can give a false lack of growth. Growth can be very sensitive to those sizes: making one residue 7% smaller cut one cycle's a hundredfold, and giving fragments that differ only in H their own sizes, in place of one, moved some onsets by over 200 K, in several functionals alike. Growth counts as the film's where it's near its composition, the precursor doesn't go on depositing with its residues, and no one foreign solid stays favoured, with over one atom a nm² of its foreign elements on the face, through all the doses (in unlimited growth, the precursor's) of the last cycle, or of most of the last ones where they swing. One usually is after some dose, so a real film may be impure. Growth doesn't count as self-limited where a longer dose of the precursor, or of a co-reactant with Al or Zn, was found to raise the deposit steeply, to several layers. All four functionals put every checked deposition from a halide, a carbonyl or RuO4 too far uphill, by about half of its enthalpy's mean size, so a lack of growth, or etching, may be false even where they agree. This model missed our pass mark against published processes (70% of each outcome right, and temperatures within 50 K, better than guessing their median and 75% in order). So did an earlier version, whose cases guided its changes. It ran at its own doses, on flat faces, and is fitted to no case, but wasn't built blind to any. Growth counted, self-limited or not, at any temperature that the paper tried, unless one foreign solid stayed favoured. The figures are rev-vdW-DF2's. Its new cases are too few for a pass. Of 6 processes that grew the metal, it grew it in 3, but all of those are just old cases with one more dose. In 6 that grew an oxide or a nitride, it grew no metal, but nothing else either. For 7 precursors, its temperatures of decomposition were a mean 219 K from the published ones (42% of the absolute temperature; +162 K with its sign), or 120 K (23%; +40 K) if their carbon can become graphite, against 85 K for guessing their median. Many of the published ones are only upper bounds, and one is disputed. On the old cases, which are no test of the changes, it grew the metal in 19 of the 24 that did (RPBE in 4, and rev-vdW-DF2 in 2 if every adsorbate crowds every other), and wrongly in 3 of the 11 that didn't. It was off by 78 K (16%; +58 K) in 18 lowest reported temperatures of growth, against 47 K for guessing, and by 267 K (50%; +255 K) in 8 of decomposition, or 126 K (24%; +37 K) with graphite, against 86 K. Temperatures outside 50 to 650 °C count as those ends, and without graphite 9 of the 15 precursors didn't decompose below 650 °C. Most of the processes that grew the metal burn the ligands of Ru, Rh or Ir, and none confirms the model's growth from a chloride, or of a silicide or an aluminide. The model also missed our pass mark on published processes for Co, Cu, Ni, Pt, W and four nitrides, with no silicide or aluminide among them. They were listed beforehand, but the model was then changed after runs on closely related cycles, and a few weren't calculated. In rev-vdW-DF2 it grew the metal in 13 of 15 that did (7 if every adsorbate crowds every other, and 4 in RPBE), though two of those were only a Cu precursor's own decomposition. The count stayed at 13 until more of nitrogen's steps were added, which made it 14, but that came after these results had been seen, so the gain is no test. It grew the metal in just 2 of 12 more that had been set aside as poorer tests. It grew a conducting nitride in 2 of 10 that did, and only from 450 °C. Of 28 that gave an oxide, another nitride or nothing, it wrongly grew the conductor in 11 (4 with that crowding), and nothing in 14. With O₂ or O₃ as the only co-reactant, all 12 processes of Co, Cu, Ni and W really gave oxides, but it gave the metal in 7. It was off by a mean 122 K (23% of the absolute temperature; +89 K with its sign) in 11 lowest reported temperatures of growth, most of all on the nitrides, against 79 K for guessing their median. In 11 temperatures of decomposition, many only bounds and none on Cu or Ni, it was off by 264 K (51%; +264 K), or 135 K (26%; +84 K) with graphite, against 66 K. Those figures count as 650 °C the 2 that didn't grow below that, and the 7 that didn't decompose (1 with graphite)."], "members": [{"member": "Hf(CH3)2Cp2", "note": "None up to 923 K in RPBE. Perhaps lower in rev-vdW-DF2, r²SCAN+rVV10 and optB88-vdW. On a nitride the model has only some of the states through which a real cycle may run, and the metal has to lose its halogens and organic ligands before it joins the film. That can decide the outcome, so a lack of growth may be false. Any metal from the precursor by itself grows at this compound face's rates, though it would soon cover the face, so such growth may be false. The precursor's carbon has no sink in the model's main runs, so any that stays shuts the face, and limits the growth by assumption. A lack of deposition by the precursor alone, or a window's upper end, is therefore no sign that it's stable. In the other limit, if its carbon can also become graphite with no barrier, which may be too easy, the precursor alone first goes on depositing at 550 °C in rev-vdW-DF2. Only bare C atoms and chains become graphite, so any other fragments can jam the face, and delay that by over 100 K.", "rev-vdW-DF2": 323.0, "r²SCAN+rVV10": 323.0, "optB88-vdW": 323.0}, {"member": "Hf(CH3O)(MeCp)2(CH3)", "note": "None up to 923 K in RPBE. With shared crowding, 398 K. On a nitride the model has only some of the states through which a real cycle may run, and the metal has to lose its halogens and organic ligands before it joins the film. That can decide the outcome, so a lack of growth may be false. Any metal from the precursor by itself grows at this compound face's rates, though it would soon cover the face, so such growth may be false. As the precursor lands, a ligand already lets go of much of its hold on the metal, so its binding includes that, and its first barriers aren't those of the whole molecule. Whether a search finds such a form is partly chance, and can make similar precursors' binding differ by over 2 eV. The precursor's carbon has no sink in the model's main runs, so any that stays shuts the face, and limits the growth by assumption. A lack of deposition by the precursor alone, or a window's upper end, is therefore no sign that it's stable. In the other limit, if its carbon can also become graphite with no barrier, which may be too easy, the precursor alone first goes on depositing at 325 °C in rev-vdW-DF2. Only bare C atoms and chains become graphite, so any other fragments can jam the face, and delay that by over 100 K.", "rev-vdW-DF2": 373.0, "r²SCAN+rVV10": 348.0, "optB88-vdW": 348.0}, {"member": "Hf(N(CH3)2)3Cp", "note": "None up to 923 K in RPBE. Perhaps lower in rev-vdW-DF2, r²SCAN+rVV10 and optB88-vdW. With shared crowding, 548 K. On a nitride the model has only some of the states through which a real cycle may run, and the metal has to lose its halogens and organic ligands before it joins the film. That can decide the outcome, so a lack of growth may be false. What the precursor deposits by itself may be the film, or a solid that would soon cover the face, though it grows at this face's rates. The precursor's carbon has no sink in the model's main runs, so any that stays shuts the face, and limits the growth by assumption. A lack of deposition by the precursor alone, or a window's upper end, is therefore no sign that it's stable. In the other limit, if its carbon can also become graphite with no barrier, which may be too easy, the precursor alone first goes on depositing at 500 °C in rev-vdW-DF2. Only bare C atoms and chains become graphite, so any other fragments can jam the face, and delay that by over 100 K.", "rev-vdW-DF2": 323.0, "r²SCAN+rVV10": 323.0, "optB88-vdW": 323.0}, {"member": "Hf(N(CH3)2)4", "note": "None up to 923 K in RPBE. Perhaps lower in rev-vdW-DF2, r²SCAN+rVV10 and optB88-vdW. On a nitride the model has only some of the states through which a real cycle may run, and the metal has to lose its halogens and organic ligands before it joins the film. That can decide the outcome, so a lack of growth may be false. What the precursor deposits by itself may be the film, or a solid that would soon cover the face, though it grows at this face's rates. The precursor's carbon has no sink in the model's main runs, so any that stays shuts the face, and limits the growth by assumption. A lack of deposition by the precursor alone, or a window's upper end, is therefore no sign that it's stable. In the other limit, if its carbon can also become graphite with no barrier, which may be too easy, the precursor alone first goes on depositing at 350 °C in rev-vdW-DF2. Only bare C atoms and chains become graphite, so any other fragments can jam the face, and delay that by over 100 K.", "rev-vdW-DF2": 323.0, "r²SCAN+rVV10": 323.0, "optB88-vdW": 323.0}, {"member": "HfCp2Cl2", "note": "Perhaps lower in rev-vdW-DF2, r²SCAN+rVV10 and optB88-vdW. On a nitride the model has only some of the states through which a real cycle may run, and the metal has to lose its halogens and organic ligands before it joins the film. That can decide the outcome, so a lack of growth may be false. Any metal from the precursor by itself grows at this compound face's rates, though it would soon cover the face, so such growth may be false. The precursor's carbon has no sink in the model's main runs, so any that stays shuts the face, and limits the growth by assumption. A lack of deposition by the precursor alone, or a window's upper end, is therefore no sign that it's stable. In the other limit, if its carbon can also become graphite with no barrier, which may be too easy, the precursor alone first goes on depositing at 525 °C in rev-vdW-DF2. Only bare C atoms and chains become graphite, so any other fragments can jam the face, and delay that by over 100 K.", "rev-vdW-DF2": 323.0, "r²SCAN+rVV10": 323.0, "optB88-vdW": 323.0, "RPBE": 523.0}, {"member": "HfCpCl3", "note": "Perhaps lower in rev-vdW-DF2, r²SCAN+rVV10 and optB88-vdW. On a nitride the model has only some of the states through which a real cycle may run, and the metal has to lose its halogens and organic ligands before it joins the film. That can decide the outcome, so a lack of growth may be false. Any metal from the precursor by itself grows at this compound face's rates, though it would soon cover the face, so such growth may be false. The precursor's carbon has no sink in the model's main runs, so any that stays shuts the face, and limits the growth by assumption. A lack of deposition by the precursor alone, or a window's upper end, is therefore no sign that it's stable. In the other limit, if its carbon can also become graphite with no barrier, which may be too easy, the precursor alone first goes on depositing at 575 °C in rev-vdW-DF2. Only bare C atoms and chains become graphite, so any other fragments can jam the face, and delay that by over 100 K.", "rev-vdW-DF2": 323.0, "r²SCAN+rVV10": 323.0, "optB88-vdW": 323.0, "RPBE": 573.0}], "agreement": {"margin": 25.0, "all methods but RPBE": {"on_each_member's_sign": {"agree": 6, "disagree": 0}, "on_each_pair's_order": {"agree": 0, "disagree": 0, "too_close_to_tell": 15}}, "all methods": {"on_each_member's_sign": {"agree": 6, "disagree": 0}, "on_each_pair's_order": {"agree": 0, "disagree": 0, "too_close_to_tell": 15}}, "r²SCAN+rVV10 against rev-vdW-DF2": {"on_each_member's_sign": {"agree": 6, "disagree": 0}, "on_each_pair's_order": {"agree": 0, "disagree": 0, "too_close_to_tell": 15}, "mean_difference": -4.17, "mean_absolute_difference_as_percent_of_the_mean_size": 1.3, "mean_absolute_difference_in_changes_between_members_as_percent_of_their_mean_size": null}, "optB88-vdW against rev-vdW-DF2": {"on_each_member's_sign": {"agree": 6, "disagree": 0}, "on_each_pair's_order": {"agree": 0, "disagree": 0, "too_close_to_tell": 15}, "mean_difference": -4.17, "mean_absolute_difference_as_percent_of_the_mean_size": 1.3, "mean_absolute_difference_in_changes_between_members_as_percent_of_their_mean_size": null}, "RPBE against rev-vdW-DF2": {"on_each_member's_sign": {"agree": 2, "disagree": 0}, "on_each_pair's_order": {"agree": 0, "disagree": 0, "too_close_to_tell": 1}, "mean_difference": 225.0, "mean_absolute_difference_as_percent_of_the_mean_size": 69.7, "mean_absolute_difference_in_changes_between_members_as_percent_of_their_mean_size": null}}}, {"quantity": "the lowest temperature at which the precursor by itself goes on depositing if its carbon can also become graphite with no barrier, in K", "methods_and_checks": ["Our own mean-field simulations of thermal ALD on one face of the film, every 25 °C from 50 to 650 °C, with rate constants from plane-wave DFT: rev-vdW-DF2's structures and vibrations, and each functional's single points. Doses are 10 Pa of the precursor for 2 s and 100 Pa of each co-reactant for 10 s. optB88-vdW is close kin to rev-vdW-DF2, and RPBE has no dispersion, which can give a molecule a false barrier to landing. The model has only the film's own surface and buries free carbon only where a quantity says so, so it can miss the decomposition that ends a real window. It assumes that by-products never return, so that an uphill cycle can run, that a dose of Si or B limits itself, and that just one layer of a compound film can react in a cycle, and mixes freely. It also assumes that H and a co-reactant's own species don't crowd the precursor's, though in DFT's layers they do. Many windows rest on that, so a note gives rev-vdW-DF2's value with shared crowding where it differs. Each cycle has its own list of steps, whose choice can change a carbon-bearing precursor's growth hundreds of times, and decide whether there is any. A full layer can jam, since a step's products need their whole size in it, which can give a false lack of growth. Growth can be very sensitive to those sizes: making one residue 7% smaller cut one cycle's a hundredfold, and giving fragments that differ only in H their own sizes, in place of one, moved some onsets by over 200 K, in several functionals alike. Growth counts as the film's where it's near its composition, the precursor doesn't go on depositing with its residues, and no one foreign solid stays favoured, with over one atom a nm² of its foreign elements on the face, through all the doses (in unlimited growth, the precursor's) of the last cycle, or of most of the last ones where they swing. One usually is after some dose, so a real film may be impure. Growth doesn't count as self-limited where a longer dose of the precursor, or of a co-reactant with Al or Zn, was found to raise the deposit steeply, to several layers. All four functionals put every checked deposition from a halide, a carbonyl or RuO4 too far uphill, by about half of its enthalpy's mean size, so a lack of growth, or etching, may be false even where they agree. This model missed our pass mark against published processes (70% of each outcome right, and temperatures within 50 K, better than guessing their median and 75% in order). So did an earlier version, whose cases guided its changes. It ran at its own doses, on flat faces, and is fitted to no case, but wasn't built blind to any. Growth counted, self-limited or not, at any temperature that the paper tried, unless one foreign solid stayed favoured. The figures are rev-vdW-DF2's. Its new cases are too few for a pass. Of 6 processes that grew the metal, it grew it in 3, but all of those are just old cases with one more dose. In 6 that grew an oxide or a nitride, it grew no metal, but nothing else either. For 7 precursors, its temperatures of decomposition were a mean 219 K from the published ones (42% of the absolute temperature; +162 K with its sign), or 120 K (23%; +40 K) if their carbon can become graphite, against 85 K for guessing their median. Many of the published ones are only upper bounds, and one is disputed. On the old cases, which are no test of the changes, it grew the metal in 19 of the 24 that did (RPBE in 4, and rev-vdW-DF2 in 2 if every adsorbate crowds every other), and wrongly in 3 of the 11 that didn't. It was off by 78 K (16%; +58 K) in 18 lowest reported temperatures of growth, against 47 K for guessing, and by 267 K (50%; +255 K) in 8 of decomposition, or 126 K (24%; +37 K) with graphite, against 86 K. Temperatures outside 50 to 650 °C count as those ends, and without graphite 9 of the 15 precursors didn't decompose below 650 °C. Most of the processes that grew the metal burn the ligands of Ru, Rh or Ir, and none confirms the model's growth from a chloride, or of a silicide or an aluminide. The model also missed our pass mark on published processes for Co, Cu, Ni, Pt, W and four nitrides, with no silicide or aluminide among them. They were listed beforehand, but the model was then changed after runs on closely related cycles, and a few weren't calculated. In rev-vdW-DF2 it grew the metal in 13 of 15 that did (7 if every adsorbate crowds every other, and 4 in RPBE), though two of those were only a Cu precursor's own decomposition. The count stayed at 13 until more of nitrogen's steps were added, which made it 14, but that came after these results had been seen, so the gain is no test. It grew the metal in just 2 of 12 more that had been set aside as poorer tests. It grew a conducting nitride in 2 of 10 that did, and only from 450 °C. Of 28 that gave an oxide, another nitride or nothing, it wrongly grew the conductor in 11 (4 with that crowding), and nothing in 14. With O₂ or O₃ as the only co-reactant, all 12 processes of Co, Cu, Ni and W really gave oxides, but it gave the metal in 7. It was off by a mean 122 K (23% of the absolute temperature; +89 K with its sign) in 11 lowest reported temperatures of growth, most of all on the nitrides, against 79 K for guessing their median. In 11 temperatures of decomposition, many only bounds and none on Cu or Ni, it was off by 264 K (51%; +264 K), or 135 K (26%; +84 K) with graphite, against 66 K. Those figures count as 650 °C the 2 that didn't grow below that, and the 7 that didn't decompose (1 with graphite)."], "members": [{"member": "Hf(CH3)2Cp2", "note": "No temperature can be given in RPBE. On a nitride the model has only some of the states through which a real cycle may run, and the metal has to lose its halogens and organic ligands before it joins the film. That can decide the outcome, so a lack of growth may be false. Any metal from the precursor by itself grows at this compound face's rates, though it would soon cover the face, so such growth may be false. The precursor's carbon has no sink in the model's main runs, so any that stays shuts the face, and limits the growth by assumption. A lack of deposition by the precursor alone, or a window's upper end, is therefore no sign that it's stable. In the other limit, if its carbon can also become graphite with no barrier, which may be too easy, the precursor alone first goes on depositing at 550 °C in rev-vdW-DF2. Only bare C atoms and chains become graphite, so any other fragments can jam the face, and delay that by over 100 K.", "rev-vdW-DF2": 823.0, "r²SCAN+rVV10": 873.0, "optB88-vdW": 823.0}, {"member": "Hf(CH3O)(MeCp)2(CH3)", "note": "No temperature can be given in RPBE. With shared crowding, 623 K. On a nitride the model has only some of the states through which a real cycle may run, and the metal has to lose its halogens and organic ligands before it joins the film. That can decide the outcome, so a lack of growth may be false. Any metal from the precursor by itself grows at this compound face's rates, though it would soon cover the face, so such growth may be false. As the precursor lands, a ligand already lets go of much of its hold on the metal, so its binding includes that, and its first barriers aren't those of the whole molecule. Whether a search finds such a form is partly chance, and can make similar precursors' binding differ by over 2 eV. The precursor's carbon has no sink in the model's main runs, so any that stays shuts the face, and limits the growth by assumption. A lack of deposition by the precursor alone, or a window's upper end, is therefore no sign that it's stable. In the other limit, if its carbon can also become graphite with no barrier, which may be too easy, the precursor alone first goes on depositing at 325 °C in rev-vdW-DF2. Only bare C atoms and chains become graphite, so any other fragments can jam the face, and delay that by over 100 K.", "rev-vdW-DF2": 598.0, "r²SCAN+rVV10": 648.0, "optB88-vdW": 598.0}, {"member": "Hf(N(CH3)2)3Cp", "note": "No temperature can be given in RPBE. On a nitride the model has only some of the states through which a real cycle may run, and the metal has to lose its halogens and organic ligands before it joins the film. That can decide the outcome, so a lack of growth may be false. What the precursor deposits by itself may be the film, or a solid that would soon cover the face, though it grows at this face's rates. The precursor's carbon has no sink in the model's main runs, so any that stays shuts the face, and limits the growth by assumption. A lack of deposition by the precursor alone, or a window's upper end, is therefore no sign that it's stable. In the other limit, if its carbon can also become graphite with no barrier, which may be too easy, the precursor alone first goes on depositing at 500 °C in rev-vdW-DF2. Only bare C atoms and chains become graphite, so any other fragments can jam the face, and delay that by over 100 K.", "rev-vdW-DF2": 773.0, "r²SCAN+rVV10": 773.0, "optB88-vdW": 748.0}, {"member": "Hf(N(CH3)2)4", "note": "No temperature can be given in RPBE. On a nitride the model has only some of the states through which a real cycle may run, and the metal has to lose its halogens and organic ligands before it joins the film. That can decide the outcome, so a lack of growth may be false. What the precursor deposits by itself may be the film, or a solid that would soon cover the face, though it grows at this face's rates. The precursor's carbon has no sink in the model's main runs, so any that stays shuts the face, and limits the growth by assumption. A lack of deposition by the precursor alone, or a window's upper end, is therefore no sign that it's stable. In the other limit, if its carbon can also become graphite with no barrier, which may be too easy, the precursor alone first goes on depositing at 350 °C in rev-vdW-DF2. Only bare C atoms and chains become graphite, so any other fragments can jam the face, and delay that by over 100 K.", "rev-vdW-DF2": 623.0, "r²SCAN+rVV10": 648.0, "optB88-vdW": 598.0}, {"member": "HfCp2Cl2", "note": "No temperature can be given in RPBE. On a nitride the model has only some of the states through which a real cycle may run, and the metal has to lose its halogens and organic ligands before it joins the film. That can decide the outcome, so a lack of growth may be false. Any metal from the precursor by itself grows at this compound face's rates, though it would soon cover the face, so such growth may be false. The precursor's carbon has no sink in the model's main runs, so any that stays shuts the face, and limits the growth by assumption. A lack of deposition by the precursor alone, or a window's upper end, is therefore no sign that it's stable. In the other limit, if its carbon can also become graphite with no barrier, which may be too easy, the precursor alone first goes on depositing at 525 °C in rev-vdW-DF2. Only bare C atoms and chains become graphite, so any other fragments can jam the face, and delay that by over 100 K.", "rev-vdW-DF2": 798.0, "r²SCAN+rVV10": 798.0, "optB88-vdW": 773.0}, {"member": "HfCpCl3", "note": "On a nitride the model has only some of the states through which a real cycle may run, and the metal has to lose its halogens and organic ligands before it joins the film. That can decide the outcome, so a lack of growth may be false. Any metal from the precursor by itself grows at this compound face's rates, though it would soon cover the face, so such growth may be false. The precursor's carbon has no sink in the model's main runs, so any that stays shuts the face, and limits the growth by assumption. A lack of deposition by the precursor alone, or a window's upper end, is therefore no sign that it's stable. In the other limit, if its carbon can also become graphite with no barrier, which may be too easy, the precursor alone first goes on depositing at 575 °C in rev-vdW-DF2. Only bare C atoms and chains become graphite, so any other fragments can jam the face, and delay that by over 100 K.", "rev-vdW-DF2": 848.0, "r²SCAN+rVV10": 823.0, "optB88-vdW": 798.0, "RPBE": 798.0}], "agreement": {"margin": 25.0, "all methods but RPBE": {"on_each_member's_sign": {"agree": 6, "disagree": 0}, "on_each_pair's_order": {"agree": 10, "disagree": 0, "too_close_to_tell": 5}}, "all methods": {"on_each_member's_sign": {"agree": 6, "disagree": 0}, "on_each_pair's_order": {"agree": 10, "disagree": 0, "too_close_to_tell": 5}}, "r²SCAN+rVV10 against rev-vdW-DF2": {"on_each_member's_sign": {"agree": 6, "disagree": 0}, "on_each_pair's_order": {"agree": 10, "disagree": 0, "too_close_to_tell": 5}, "mean_difference": 16.7, "mean_absolute_difference_as_percent_of_the_mean_size": 3.4, "mean_absolute_difference_in_changes_between_members_as_percent_of_their_mean_size": 29.3}, "optB88-vdW against rev-vdW-DF2": {"on_each_member's_sign": {"agree": 6, "disagree": 0}, "on_each_pair's_order": {"agree": 10, "disagree": 0, "too_close_to_tell": 5}, "mean_difference": -20.8, "mean_absolute_difference_as_percent_of_the_mean_size": 2.8, "mean_absolute_difference_in_changes_between_members_as_percent_of_their_mean_size": 17.3}}}, {"quantity": "the width of the film's window of self-limited growth up to 400 °C, in K (25 for each temperature in it)", "methods_and_checks": ["Our own mean-field simulations of thermal ALD on one face of the film, every 25 °C from 50 to 650 °C, with rate constants from plane-wave DFT: rev-vdW-DF2's structures and vibrations, and each functional's single points. Doses are 10 Pa of the precursor for 2 s and 100 Pa of each co-reactant for 10 s. optB88-vdW is close kin to rev-vdW-DF2, and RPBE has no dispersion, which can give a molecule a false barrier to landing. The model has only the film's own surface and buries free carbon only where a quantity says so, so it can miss the decomposition that ends a real window. It assumes that by-products never return, so that an uphill cycle can run, that a dose of Si or B limits itself, and that just one layer of a compound film can react in a cycle, and mixes freely. It also assumes that H and a co-reactant's own species don't crowd the precursor's, though in DFT's layers they do. Many windows rest on that, so a note gives rev-vdW-DF2's value with shared crowding where it differs. Each cycle has its own list of steps, whose choice can change a carbon-bearing precursor's growth hundreds of times, and decide whether there is any. A full layer can jam, since a step's products need their whole size in it, which can give a false lack of growth. Growth can be very sensitive to those sizes: making one residue 7% smaller cut one cycle's a hundredfold, and giving fragments that differ only in H their own sizes, in place of one, moved some onsets by over 200 K, in several functionals alike. Growth counts as the film's where it's near its composition, the precursor doesn't go on depositing with its residues, and no one foreign solid stays favoured, with over one atom a nm² of its foreign elements on the face, through all the doses (in unlimited growth, the precursor's) of the last cycle, or of most of the last ones where they swing. One usually is after some dose, so a real film may be impure. Growth doesn't count as self-limited where a longer dose of the precursor, or of a co-reactant with Al or Zn, was found to raise the deposit steeply, to several layers. All four functionals put every checked deposition from a halide, a carbonyl or RuO4 too far uphill, by about half of its enthalpy's mean size, so a lack of growth, or etching, may be false even where they agree. This model missed our pass mark against published processes (70% of each outcome right, and temperatures within 50 K, better than guessing their median and 75% in order). So did an earlier version, whose cases guided its changes. It ran at its own doses, on flat faces, and is fitted to no case, but wasn't built blind to any. Growth counted, self-limited or not, at any temperature that the paper tried, unless one foreign solid stayed favoured. The figures are rev-vdW-DF2's. Its new cases are too few for a pass. Of 6 processes that grew the metal, it grew it in 3, but all of those are just old cases with one more dose. In 6 that grew an oxide or a nitride, it grew no metal, but nothing else either. For 7 precursors, its temperatures of decomposition were a mean 219 K from the published ones (42% of the absolute temperature; +162 K with its sign), or 120 K (23%; +40 K) if their carbon can become graphite, against 85 K for guessing their median. Many of the published ones are only upper bounds, and one is disputed. On the old cases, which are no test of the changes, it grew the metal in 19 of the 24 that did (RPBE in 4, and rev-vdW-DF2 in 2 if every adsorbate crowds every other), and wrongly in 3 of the 11 that didn't. It was off by 78 K (16%; +58 K) in 18 lowest reported temperatures of growth, against 47 K for guessing, and by 267 K (50%; +255 K) in 8 of decomposition, or 126 K (24%; +37 K) with graphite, against 86 K. Temperatures outside 50 to 650 °C count as those ends, and without graphite 9 of the 15 precursors didn't decompose below 650 °C. Most of the processes that grew the metal burn the ligands of Ru, Rh or Ir, and none confirms the model's growth from a chloride, or of a silicide or an aluminide. The model also missed our pass mark on published processes for Co, Cu, Ni, Pt, W and four nitrides, with no silicide or aluminide among them. They were listed beforehand, but the model was then changed after runs on closely related cycles, and a few weren't calculated. In rev-vdW-DF2 it grew the metal in 13 of 15 that did (7 if every adsorbate crowds every other, and 4 in RPBE), though two of those were only a Cu precursor's own decomposition. The count stayed at 13 until more of nitrogen's steps were added, which made it 14, but that came after these results had been seen, so the gain is no test. It grew the metal in just 2 of 12 more that had been set aside as poorer tests. It grew a conducting nitride in 2 of 10 that did, and only from 450 °C. Of 28 that gave an oxide, another nitride or nothing, it wrongly grew the conductor in 11 (4 with that crowding), and nothing in 14. With O₂ or O₃ as the only co-reactant, all 12 processes of Co, Cu, Ni and W really gave oxides, but it gave the metal in 7. It was off by a mean 122 K (23% of the absolute temperature; +89 K with its sign) in 11 lowest reported temperatures of growth, most of all on the nitrides, against 79 K for guessing their median. In 11 temperatures of decomposition, many only bounds and none on Cu or Ni, it was off by 264 K (51%; +264 K), or 135 K (26%; +84 K) with graphite, against 66 K. Those figures count as 650 °C the 2 that didn't grow below that, and the 7 that didn't decompose (1 with graphite)."], "members": [{"member": "Hf(CH3)2Cp2", "note": "On a nitride the model has only some of the states through which a real cycle may run, and the metal has to lose its halogens and organic ligands before it joins the film. That can decide the outcome, so a lack of growth may be false. Any metal from the precursor by itself grows at this compound face's rates, though it would soon cover the face, so such growth may be false. The precursor's carbon has no sink in the model's main runs, so any that stays shuts the face, and limits the growth by assumption. A lack of deposition by the precursor alone, or a window's upper end, is therefore no sign that it's stable. In the other limit, if its carbon can also become graphite with no barrier, which may be too easy, the precursor alone first goes on depositing at 550 °C in rev-vdW-DF2. Only bare C atoms and chains become graphite, so any other fragments can jam the face, and delay that by over 100 K.", "rev-vdW-DF2": 0.0, "r²SCAN+rVV10": 0.0, "optB88-vdW": 0.0, "RPBE": 0.0}, {"member": "Hf(CH3O)(MeCp)2(CH3)", "note": "On a nitride the model has only some of the states through which a real cycle may run, and the metal has to lose its halogens and organic ligands before it joins the film. That can decide the outcome, so a lack of growth may be false. In rev-vdW-DF2 a deposit of another composition grows at 325 to 350 and 550 to 650 °C, which doesn't count as the film. At 325 °C the solids gain 0.059 N for each Hf. Any metal from the precursor by itself grows at this compound face's rates, though it would soon cover the face, so such growth may be false. As the precursor lands, a ligand already lets go of much of its hold on the metal, so its binding includes that, and its first barriers aren't those of the whole molecule. Whether a search finds such a form is partly chance, and can make similar precursors' binding differ by over 2 eV. The precursor's carbon has no sink in the model's main runs, so any that stays shuts the face, and limits the growth by assumption. A lack of deposition by the precursor alone, or a window's upper end, is therefore no sign that it's stable. In the other limit, if its carbon can also become graphite with no barrier, which may be too easy, the precursor alone first goes on depositing at 325 °C in rev-vdW-DF2. Only bare C atoms and chains become graphite, so any other fragments can jam the face, and delay that by over 100 K. ", "rev-vdW-DF2": 0.0, "r²SCAN+rVV10": 0.0, "optB88-vdW": 0.0, "RPBE": 0.0}, {"member": "Hf(N(CH3)2)3Cp", "note": "On a nitride the model has only some of the states through which a real cycle may run, and the metal has to lose its halogens and organic ligands before it joins the film. That can decide the outcome, so a lack of growth may be false. In rev-vdW-DF2 a deposit of another composition grows at 625 to 650 °C, which doesn't count as the film. At 625 °C the solids gain 0.23 N for each Hf. What the precursor deposits by itself may be the film, or a solid that would soon cover the face, though it grows at this face's rates. The precursor's carbon has no sink in the model's main runs, so any that stays shuts the face, and limits the growth by assumption. A lack of deposition by the precursor alone, or a window's upper end, is therefore no sign that it's stable. In the other limit, if its carbon can also become graphite with no barrier, which may be too easy, the precursor alone first goes on depositing at 500 °C in rev-vdW-DF2. Only bare C atoms and chains become graphite, so any other fragments can jam the face, and delay that by over 100 K.", "rev-vdW-DF2": 0.0, "r²SCAN+rVV10": 0.0, "optB88-vdW": 0.0, "RPBE": 0.0}, {"member": "Hf(N(CH3)2)4", "note": "On a nitride the model has only some of the states through which a real cycle may run, and the metal has to lose its halogens and organic ligands before it joins the film. That can decide the outcome, so a lack of growth may be false. In rev-vdW-DF2 a deposit of another composition grows at 600 to 650 °C, which doesn't count as the film. At 600 °C the solids gain 0.13 N for each Hf. What the precursor deposits by itself may be the film, or a solid that would soon cover the face, though it grows at this face's rates. The precursor's carbon has no sink in the model's main runs, so any that stays shuts the face, and limits the growth by assumption. A lack of deposition by the precursor alone, or a window's upper end, is therefore no sign that it's stable. In the other limit, if its carbon can also become graphite with no barrier, which may be too easy, the precursor alone first goes on depositing at 350 °C in rev-vdW-DF2. Only bare C atoms and chains become graphite, so any other fragments can jam the face, and delay that by over 100 K.", "rev-vdW-DF2": 0.0, "r²SCAN+rVV10": 0.0, "optB88-vdW": 0.0, "RPBE": 0.0}, {"member": "HfBr4", "note": "On a nitride the model has only some of the states through which a real cycle may run, and the metal has to lose its halogens and organic ligands before it joins the film. That can decide the outcome, so a lack of growth may be false.", "rev-vdW-DF2": 0.0, "r²SCAN+rVV10": 0.0, "optB88-vdW": 0.0, "RPBE": 0.0}, {"member": "HfCl4", "note": "On a nitride the model has only some of the states through which a real cycle may run, and the metal has to lose its halogens and organic ligands before it joins the film. That can decide the outcome, so a lack of growth may be false.", "rev-vdW-DF2": 0.0, "r²SCAN+rVV10": 0.0, "optB88-vdW": 0.0, "RPBE": 0.0}, {"member": "HfCp2Cl2", "note": "On a nitride the model has only some of the states through which a real cycle may run, and the metal has to lose its halogens and organic ligands before it joins the film. That can decide the outcome, so a lack of growth may be false. In rev-vdW-DF2 a deposit of another composition grows at 650 °C, which doesn't count as the film. At 650 °C the solids gain 0.52 N for each Hf. Any metal from the precursor by itself grows at this compound face's rates, though it would soon cover the face, so such growth may be false. The precursor's carbon has no sink in the model's main runs, so any that stays shuts the face, and limits the growth by assumption. A lack of deposition by the precursor alone, or a window's upper end, is therefore no sign that it's stable. In the other limit, if its carbon can also become graphite with no barrier, which may be too easy, the precursor alone first goes on depositing at 525 °C in rev-vdW-DF2. Only bare C atoms and chains become graphite, so any other fragments can jam the face, and delay that by over 100 K.", "rev-vdW-DF2": 0.0, "r²SCAN+rVV10": 0.0, "optB88-vdW": 0.0, "RPBE": 0.0}, {"member": "HfCpCl3", "note": "On a nitride the model has only some of the states through which a real cycle may run, and the metal has to lose its halogens and organic ligands before it joins the film. That can decide the outcome, so a lack of growth may be false. In rev-vdW-DF2 a deposit of another composition grows at 625 to 650 °C, which doesn't count as the film. At 625 °C the solids gain 0.56 N for each Hf. Any metal from the precursor by itself grows at this compound face's rates, though it would soon cover the face, so such growth may be false. The precursor's carbon has no sink in the model's main runs, so any that stays shuts the face, and limits the growth by assumption. A lack of deposition by the precursor alone, or a window's upper end, is therefore no sign that it's stable. In the other limit, if its carbon can also become graphite with no barrier, which may be too easy, the precursor alone first goes on depositing at 575 °C in rev-vdW-DF2. Only bare C atoms and chains become graphite, so any other fragments can jam the face, and delay that by over 100 K.", "rev-vdW-DF2": 0.0, "r²SCAN+rVV10": 0.0, "optB88-vdW": 0.0, "RPBE": 0.0}, {"member": "HfF4", "note": "On a nitride the model has only some of the states through which a real cycle may run, and the metal has to lose its halogens and organic ligands before it joins the film. That can decide the outcome, so a lack of growth may be false. In rev-vdW-DF2 HfF4's dose is over 10,000 times its vapour pressure at 50 to 225 °C, so it would probably just condense there. The model doesn't let it, so any growth there may be false.", "rev-vdW-DF2": 0.0, "r²SCAN+rVV10": 0.0, "optB88-vdW": 0.0, "RPBE": 0.0}, {"member": "HfI4", "note": "On a nitride the model has only some of the states through which a real cycle may run, and the metal has to lose its halogens and organic ligands before it joins the film. That can decide the outcome, so a lack of growth may be false.", "rev-vdW-DF2": 0.0, "r²SCAN+rVV10": 0.0, "optB88-vdW": 0.0, "RPBE": 0.0}], "agreement": {"margin": 25.0, "all methods but RPBE": {"on_each_member's_sign": {"agree": 0, "disagree": 0, "too_close_to_tell": 10}, "on_each_pair's_order": {"agree": 0, "disagree": 0, "too_close_to_tell": 45}}, "all methods": {"on_each_member's_sign": {"agree": 0, "disagree": 0, "too_close_to_tell": 10}, "on_each_pair's_order": {"agree": 0, "disagree": 0, "too_close_to_tell": 45}}, "r²SCAN+rVV10 against rev-vdW-DF2": {"on_each_member's_sign": {"agree": 0, "disagree": 0, "too_close_to_tell": 10}, "on_each_pair's_order": {"agree": 0, "disagree": 0, "too_close_to_tell": 45}, "mean_difference": 0.0, "mean_absolute_difference_as_percent_of_the_mean_size": null, "mean_absolute_difference_in_changes_between_members_as_percent_of_their_mean_size": null}, "optB88-vdW against rev-vdW-DF2": {"on_each_member's_sign": {"agree": 0, "disagree": 0, "too_close_to_tell": 10}, "on_each_pair's_order": {"agree": 0, "disagree": 0, "too_close_to_tell": 45}, "mean_difference": 0.0, "mean_absolute_difference_as_percent_of_the_mean_size": null, "mean_absolute_difference_in_changes_between_members_as_percent_of_their_mean_size": null}, "RPBE against rev-vdW-DF2": {"on_each_member's_sign": {"agree": 0, "disagree": 0, "too_close_to_tell": 10}, "on_each_pair's_order": {"agree": 0, "disagree": 0, "too_close_to_tell": 45}, "mean_difference": 0.0, "mean_absolute_difference_as_percent_of_the_mean_size": null, "mean_absolute_difference_in_changes_between_members_as_percent_of_their_mean_size": null}}}]}